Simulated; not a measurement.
{"material": "F-43m InAs(110) on R-3c AlF₃(11-20)", "family": "junctions of semiconductors and insulators", "design": {"substrate": "AlF3", "film": "InAs", "fit": 1}, "method": "One abrupt interface between two stoichiometric slabs in vacuum, at 0 K, with the film strained to the substrate. Indices are on the axes of each space group's standard setting. Each crystal was relaxed beforehand in r²SCAN+rVV10 in VASP. The learned potential PET-MAD ranked its faces and endings, and with D3 chose the arrangement, and but for magnetic metals and some other magnets set the film's thinning and inner displacements and each slab's far face, which DFT holds as they are. r²SCAN+rVV10 in our DFT code (PAW, 480 eV, dipole correction) relaxed up to 6 Å on each side of the interface, and the same atoms of each slab alone, for up to three pairs of endings. The values are those of the pair with the highest work of separation less the cost of its two cuts, which is the potential's less what the bare slabs gain in DFT. Band edges are those of the unstrained bulk crystals in HSE06, plus any spin–orbit shift from r²SCAN in VASP, lined up by the atoms' potentials in each slab's middle, and followed to the interface along any field there.", "check_against_measurements": {"summary": "The valence offsets were compared with published measurements on 103 pairs, whatever face was measured, and the conduction offsets on 40, many of them derived from measured gaps. They were 0.91 and 0.93 eV off (root mean square). Half of the valence offsets were within 0.38 eV, but 19 missed by over 1 eV, and the worst by 3.9 eV. Sorted afterwards, those with a face that is said to be made neutral by a partly filled plane, or with a warning of a field, did no better than predicting no change, and those with a gap of over 6 eV were about 1.2 eV off. The work and the dipole are unchecked. About a fifth of the library was added after this comparison: most of its magnets, ordered alloys and semimetals, every crystal of over 24 atoms, and those with Pr, Nd or a noble gas.", "properties": {"valence offset": {"bar": "missed, with a mean error in a change of 0.92 eV, against a bar of 0.35 and 1.76 for predicting no change", "least_change_taken_as_resolved": "0.95 eV"}, "conduction offset": {"bar": "missed, with a mean error in a change of 0.70 eV, against a bar of 0.35 and 1.42 for predicting no change", "least_change_taken_as_resolved": "0.95 eV"}}}, "known_limit": "Our DFT code often warns that a k-mesh, which is shifted off Γ, lacks the crystal's symmetry. For 107 bulk crystals with that warning, the HSE06 gaps were within 0.1 eV of VASP's. Its effect on the slabs is untested.", "warnings": ["Nothing tests how far the two crystals would react in time, or whether this interface could be grown. Other faces, endings or oxygen contents can give very different values."], "caution": "Some of these results are doubtful; see the notes after them.", "substrate": {"formula": "AlF3", "space_group": "R-3c", "lattice_lengths_A": [4.795, 4.795, 12.48], "face": "(11-20)", "cells_in_the_ending": 1, "outer_planes_before_relaxing": "F₂, F at 0.5 Å, Al₂ at 1.0 Å, F at 1.4 Å", "on_the_relaxed_bare_face": "each element's outermost atom lies at a depth of 0.0 Å for F and 1.4 Å for Al", "hse06_gap_eV": 10.75, "r2scan_rvv10_gap_without_spin_orbit_coupling_eV": 9.22, "spin_orbit_coupling_included": false, "bare_ionisation_energy_eV": 13.95, "bare_electron_affinity_eV": 3.2}, "film": {"formula": "InAs", "space_group": "F-43m", "lattice_lengths_A": [6.088, 6.088, 6.088], "face": "(110)", "cells_in_the_ending": 1, "outer_planes_before_relaxing": "InAs, InAs at 2.2 Å", "on_the_relaxed_bare_face": "each element's outermost atom lies at a depth of 0.0 Å for As and 0.7 Å for In", "note": "The lattice lengths are the unstrained crystal's, and the bare levels the strained film's.", "hse06_gap_eV": 0.29, "r2scan_rvv10_gap_without_spin_orbit_coupling_eV": 0.12, "spin_orbit_coupling_included": true, "bare_ionisation_energy_eV": 5.12, "bare_electron_affinity_eV": 4.83}, "fit": "4 cells of InAs(110) on 3 of AlF₃(11-20), with [1-10] along [1-102], in 103.6 Å² and 280 atoms; the film is strained by +2.5% and −3.5% in the plane and +1.0% along its normal", "values": {"valence_offset_eV": 6.96, "conduction_offset_eV": -3.5, "work_of_separation_J_per_m2": 0.54, "shortest_distance_across_A": 2.19, "interface_dipole_eV": -1.87, "alignment": "straddling (type I), with the lower conduction edge in InAs and the higher valence edge in InAs"}, "standard_errors": {}, "definitions": {"valence_offset_eV": "The film's valence edge less the substrate's.", "conduction_offset_eV": "The film's conduction edge less the substrate's.", "work_of_separation_J_per_m2": "The energy to part the interface into two relaxed slabs, with the film still strained.", "shortest_distance_across_A": "The shortest distance between an atom of the substrate and one of the film.", "interface_dipole_eV": "How far joining raises the film's levels against the substrate's, from where a common vacuum level puts them."}, "search": ["the learned potential PET-MAD, with D3's dispersion, relaxed 32 placings, and has a work of separation of 0.51 J/m² for this one", "AlF₃ ends, before relaxing and in one cell of its face, in F₂, F at 0.5 Å, Al₂ at 1.0 Å, F at 1.4 Å", "InAs ends, before relaxing and in one cell of its face, in InAs, InAs at 2.2 Å"], "other_endings": [], "bonding": "shortest distance across 2.19 Å (In–F, the film's atom first); contacts within 1.17 times their covalent radii and 0.7 Å of both atoms' shortest: In–F 2.9 per nm² at 2.19–2.31 Å, As–Al 1.9 per nm² at 2.61–2.66 Å", "structure": {"cell_A": [[5.392, 6.914, 0.0], [-9.598, 6.914, 0.0], [0.0, 0.0, 56.0]], "symbols": "F F F Al Al F F F F F F Al Al F F F F F F Al Al F F F F F F Al Al F F F F F F Al Al F F F F F F Al Al F F F F F F Al Al F F F F F F Al Al F F F F F F Al Al F F F F F F Al Al F F F F F F Al Al F F F F F F Al Al F F F F F F Al Al F F F F F F Al Al F F F F F F Al Al F F F F F F Al Al F F F F F F Al Al F F F F F F Al Al F F F F F F Al Al F F F F F F Al Al F F F F F F Al Al F F F F F F Al Al F F F F F F Al Al F F F F F F Al Al F F F In As In As In As In As In As In As In As In As In As In As In As In As In As In As In As In As In As In As In As In As In As In As In As In As In As In As In As In As In As In As In As In As In As In As In As In As In As In As In As In As In As In As In As In As", "substrate_atoms": 192, "positions_from_the_learned_potential_A": [[-1.37, 9.85, 6.53], [-2.99, 7.42, 6.71], [-7.17, 5.19, 7.57], [-2.15, 6.93, 8.05], [-1.87, 10.36, 8.01], [-1.96, 8.64, 8.65], [-3.42, 10.67, 8.83], [-5.57, 6.61, 8.83], [-8.14, 6.53, 9.45], [-0.84, 10.73, 9.39], [0.51, 8.64, 9.89], [-4.78, 3.45, 10.35], [0.37, 6.92, 10.36], [-4.71, 5.18, 10.83], [-1.12, 7.25, 11.3], [-2.89, 10.03, 11.3], [-0.41, 10.02, 11.8], [-3.61, 7.25, 11.82], [-7.2, 5.19, 12.28], [-2.1, 6.91, 12.76], [-1.91, 10.37, 12.76], [-2.0, 8.64, 13.25], [-3.39, 10.72, 13.72], [-5.62, 6.56, 13.72], [-8.12, 6.56, 14.21], [-0.89, 10.72, 14.21], [0.49, 8.64, 14.68], [-4.8, 3.46, 15.16], [0.4, 6.91, 15.16], [-4.7, 5.19, 15.65], [-1.09, 7.26, 16.12], [-2.92, 10.02, 16.12], [-0.42, 10.02, 16.6], [-3.58, 7.26, 16.6], [-7.2, 5.19, 17.08], [-2.1, 6.91, 17.56], [-1.91, 10.37, 17.56], [-2.0, 8.64, 18.04], [-3.39, 10.72, 18.52], [-5.62, 6.56, 18.52], [-8.12, 6.56, 19.0], [-0.89, 10.72, 19.0], [0.49, 8.64, 19.47], [-4.8, 3.46, 19.96], [0.4, 6.91, 19.96], [-4.69, 5.18, 20.47], [-1.06, 7.26, 20.95], [-2.93, 10.05, 20.99], [-0.41, 10.04, 21.43], [-3.59, 7.28, 21.43], [-1.85, 12.1, 21.98], [-2.08, 6.93, 22.37], [-1.85, 10.37, 22.43], [-1.95, 8.65, 22.86], [-3.34, 10.66, 23.43], [-5.7, 6.54, 23.37], [-8.15, 6.62, 23.95], [-0.84, 10.68, 23.95], [0.19, 8.57, 24.57], [-4.42, 10.36, 24.78], [-4.61, 6.86, 24.68], [-4.4, 12.06, 25.23], [1.2, 7.09, 26.37], [-3.35, 9.98, 26.08], [-6.37, 9.85, 6.53], [-7.99, 7.42, 6.71], [2.83, 5.19, 7.57], [-7.15, 6.93, 8.05], [-6.87, 10.36, 8.01], [-6.95, 8.64, 8.65], [1.18, 3.76, 8.83], [4.42, 6.61, 8.83], [1.86, 6.53, 9.45], [-5.83, 10.73, 9.39], [-4.49, 8.64, 9.89], [-4.38, 10.36, 10.35], [-4.62, 6.92, 10.36], [-4.31, 12.09, 10.83], [-6.11, 7.25, 11.3], [1.71, 3.12, 11.3], [-5.41, 10.02, 11.8], [-8.61, 7.25, 11.82], [2.8, 5.19, 12.28], [-7.1, 6.91, 12.76], [2.7, 3.46, 12.76], [-7.0, 8.64, 13.25], [1.21, 3.81, 13.72], [4.38, 6.56, 13.72], [1.88, 6.56, 14.21], [-5.89, 10.72, 14.21], [-4.5, 8.64, 14.68], [-4.4, 10.37, 15.16], [-4.6, 6.91, 15.16], [-4.3, 12.1, 15.65], [-6.08, 7.26, 16.12], [1.68, 3.11, 16.12], [-5.42, 10.02, 16.6], [-8.58, 7.26, 16.6], [2.8, 5.19, 17.08], [-7.1, 6.91, 17.56], [2.7, 3.46, 17.56], [-7.0, 8.64, 18.04], [1.21, 3.81, 18.52], [4.38, 6.56, 18.52], [1.88, 6.56, 19.0], [-5.89, 10.72, 19.0], [-4.5, 8.64, 19.47], [-4.4, 10.37, 19.96], [-4.6, 6.91, 19.96], [-4.32, 12.1, 20.47], [-6.1, 7.23, 20.97], [1.66, 3.09, 20.96], [-5.42, 10.02, 21.43], [-8.62, 7.27, 21.44], [2.78, 5.16, 21.91], [-7.17, 6.92, 22.4], [-6.9, 10.35, 22.37], [-7.01, 8.63, 22.88], [1.23, 3.74, 23.43], [4.44, 6.55, 23.22], [1.9, 6.59, 23.76], [-5.91, 10.66, 23.87], [-4.59, 8.62, 24.38], [-0.02, 3.49, 24.68], [5.24, 6.9, 24.81], [0.33, 5.15, 25.2], [-5.45, 7.12, 26.15], [-0.6, 3.23, 26.25], [-1.77, 2.94, 6.53], [2.01, 7.42, 6.71], [-2.17, 5.19, 7.57], [2.84, 6.93, 8.05], [-2.27, 3.44, 8.01], [-2.35, 1.73, 8.65], [-3.82, 3.76, 8.83], [-0.57, 6.61, 8.83], [-3.14, 6.53, 9.45], [-1.23, 3.81, 9.39], [0.11, 1.72, 9.89], [0.22, 3.45, 10.35], [5.37, 6.92, 10.36], [0.29, 5.18, 10.83], [3.88, 7.25, 11.3], [-3.29, 3.12, 11.3], [-0.81, 3.11, 11.8], [1.39, 7.25, 11.82], [-2.2, 5.19, 12.28], [2.89, 6.91, 12.76], [-2.3, 3.46, 12.76], [-2.4, 1.73, 13.25], [-3.78, 3.81, 13.72], [-0.62, 6.56, 13.72], [-3.12, 6.56, 14.21], [-1.28, 3.81, 14.21], [0.1, 1.73, 14.68], [0.2, 3.46, 15.16], [-0.0, 0.0, 15.16], [0.3, 5.19, 15.65], [3.91, 7.26, 16.12], [-3.32, 3.11, 16.12], [-0.82, 3.11, 16.6], [1.41, 7.26, 16.6], [-2.2, 5.19, 17.08], [2.89, 6.91, 17.56], [-2.3, 3.46, 17.56], [-2.4, 1.73, 18.04], [-3.78, 3.81, 18.52], [-0.62, 6.56, 18.52], [-3.12, 6.56, 19.0], [-1.28, 3.81, 19.0], [0.1, 1.73, 19.47], [0.2, 3.46, 19.96], [-0.0, 0.0, 19.96], [0.3, 5.19, 20.46], [3.89, 7.26, 20.87], [-3.28, 3.07, 20.83], [-0.82, 3.13, 21.41], [1.41, 7.27, 21.41], [-2.25, 5.21, 21.89], [2.92, 6.92, 22.32], [-2.36, 3.44, 22.29], [-2.36, 1.72, 22.81], [-3.89, 3.69, 23.16], [-0.65, 6.56, 23.46], [-3.07, 6.72, 23.86], [-1.39, 3.88, 23.73], [0.14, 1.74, 24.42], [-4.6, 3.37, 24.83], [0.54, 6.86, 24.8], [-4.4, 5.16, 25.09], [3.66, 7.15, 25.48], [-3.09, 2.84, 25.37], [-4.32, 6.0, 48.75], [-1.98, 6.96, 49.47], [-0.95, 6.26, 47.12], [-1.12, 3.64, 47.01], [-4.66, 6.26, 44.84], [-2.13, 7.09, 44.89], [-0.93, 6.27, 42.7], [-1.1, 3.65, 42.7], [2.82, 6.27, 40.52], [-2.15, 7.11, 40.52], [-0.93, 6.27, 38.35], [1.59, 7.11, 38.35], [-4.67, 6.27, 36.18], [-2.15, 7.11, 36.17], [-0.93, 6.27, 34.0], [-1.1, 3.65, 34.0], [-4.6, 6.25, 31.89], [-2.08, 7.08, 31.79], [-0.92, 6.24, 29.53], [-1.17, 3.64, 29.72], [-4.57, 6.03, 27.98], [-2.15, 6.87, 27.28], [0.48, 2.54, 48.75], [-6.78, 10.42, 49.47], [-5.75, 9.72, 47.12], [-5.92, 7.1, 47.01], [0.14, 2.8, 44.84], [2.67, 3.63, 44.89], [-5.73, 9.73, 42.7], [-5.9, 7.11, 42.7], [-1.98, 9.73, 40.52], [2.64, 3.65, 40.52], [-5.73, 9.73, 38.35], [-3.21, 10.57, 38.35], [0.13, 2.81, 36.18], [2.64, 3.65, 36.17], [-5.73, 9.73, 34.0], [-5.9, 7.11, 34.0], [0.09, 2.78, 31.85], [2.6, 3.65, 31.84], [-5.8, 9.83, 29.6], [-5.91, 7.2, 29.84], [0.57, 2.71, 28.02], [-6.69, 10.56, 27.22], [-1.62, 9.46, 48.75], [-4.67, 3.5, 49.47], [-3.64, 2.8, 47.12], [1.58, 7.1, 47.01], [-1.96, 9.72, 44.84], [-4.83, 3.63, 44.89], [-3.62, 2.81, 42.7], [1.59, 7.11, 42.7], [0.13, 2.81, 40.52], [-4.85, 3.65, 40.52], [-3.62, 2.81, 38.35], [-1.1, 3.65, 38.35], [-1.98, 9.73, 36.18], [-4.85, 3.65, 36.17], [-3.62, 2.81, 34.0], [1.59, 7.11, 34.0], [-1.9, 9.7, 31.9], [-4.78, 3.63, 31.76], [-3.7, 2.73, 29.46], [1.62, 7.05, 29.61], [-2.09, 9.38, 27.92], [0.21, 10.46, 27.41], [3.17, 6.0, 48.75], [-9.47, 6.96, 49.47], [-8.44, 6.26, 47.12], [-3.22, 10.55, 47.01], [2.84, 6.26, 44.84], [-0.03, 0.18, 44.89], [-8.42, 6.27, 42.7], [-3.21, 10.57, 42.7], [-4.67, 6.27, 40.52], [-0.05, 0.19, 40.52], [-8.42, 6.27, 38.35], [-5.9, 7.11, 38.35], [2.82, 6.27, 36.18], [-0.05, 0.19, 36.17], [-8.42, 6.27, 34.0], [-3.21, 10.57, 34.0], [2.81, 6.27, 31.82], [-0.05, 0.17, 31.82], [-8.33, 6.21, 29.68], [-3.29, 10.56, 29.85], [3.14, 6.27, 27.59], [-9.31, 7.11, 27.47]], "relaxed_positions_A": [[-1.37, 9.85, 6.53], [-2.99, 7.42, 6.71], [-7.17, 5.19, 7.57], [-2.15, 6.93, 8.05], [-1.87, 10.36, 8.01], [-1.96, 8.64, 8.65], [-3.42, 10.67, 8.83], [-5.57, 6.61, 8.83], [-8.14, 6.53, 9.45], [-0.84, 10.73, 9.39], [0.51, 8.64, 9.89], [-4.78, 3.45, 10.35], [0.37, 6.92, 10.36], [-4.71, 5.18, 10.83], [-1.12, 7.25, 11.3], [-2.89, 10.03, 11.3], [-0.41, 10.02, 11.8], [-3.61, 7.25, 11.82], [-7.2, 5.19, 12.28], [-2.1, 6.91, 12.76], [-1.91, 10.37, 12.76], [-2.0, 8.64, 13.25], [-3.39, 10.72, 13.72], [-5.62, 6.56, 13.72], [-8.12, 6.56, 14.21], [-0.89, 10.72, 14.21], [0.49, 8.64, 14.68], [-4.8, 3.46, 15.16], [0.4, 6.91, 15.16], [-4.7, 5.19, 15.65], [-1.09, 7.26, 16.12], [-2.92, 10.02, 16.12], [-0.42, 10.02, 16.6], [-3.58, 7.26, 16.6], [-7.2, 5.19, 17.08], [-2.1, 6.91, 17.56], [-1.91, 10.37, 17.56], [-2.0, 8.64, 18.04], [-3.39, 10.72, 18.52], [-5.62, 6.56, 18.52], [-8.12, 6.56, 19.0], [-0.89, 10.72, 19.0], [0.49, 8.64, 19.47], [-4.8, 3.46, 19.96], [0.4, 6.91, 19.96], [-4.69, 5.18, 20.44], [-1.06, 7.25, 20.94], [-2.93, 10.07, 20.98], [-0.42, 10.05, 21.41], [-3.58, 7.27, 21.41], [-1.84, 12.1, 21.97], [-2.08, 6.93, 22.37], [-1.85, 10.37, 22.45], [-1.94, 8.64, 22.83], [-3.34, 10.63, 23.43], [-5.7, 6.55, 23.37], [-8.16, 6.64, 23.92], [-0.82, 10.68, 23.93], [0.22, 8.57, 24.52], [-4.43, 10.36, 24.81], [-4.62, 6.86, 24.69], [-4.43, 12.07, 25.19], [1.2, 7.1, 26.35], [-3.34, 10.0, 26.08], [-6.37, 9.85, 6.53], [-7.99, 7.42, 6.71], [2.83, 5.19, 7.57], [-7.15, 6.93, 8.05], [-6.87, 10.36, 8.01], [-6.95, 8.64, 8.65], [1.18, 3.76, 8.83], [4.42, 6.61, 8.83], [1.86, 6.53, 9.45], [-5.83, 10.73, 9.39], [-4.49, 8.64, 9.89], [-4.38, 10.36, 10.35], [-4.62, 6.92, 10.36], [-4.31, 12.09, 10.83], [-6.11, 7.25, 11.3], [1.71, 3.12, 11.3], [-5.41, 10.02, 11.8], [-8.61, 7.25, 11.82], [2.8, 5.19, 12.28], [-7.1, 6.91, 12.76], [2.7, 3.46, 12.76], [-7.0, 8.64, 13.25], [1.21, 3.81, 13.72], [4.38, 6.56, 13.72], [1.88, 6.56, 14.21], [-5.89, 10.72, 14.21], [-4.5, 8.64, 14.68], [-4.4, 10.37, 15.16], [-4.6, 6.91, 15.16], [-4.3, 12.1, 15.65], [-6.08, 7.26, 16.12], [1.68, 3.11, 16.12], [-5.42, 10.02, 16.6], [-8.58, 7.26, 16.6], [2.8, 5.19, 17.08], [-7.1, 6.91, 17.56], [2.7, 3.46, 17.56], [-7.0, 8.64, 18.04], [1.21, 3.81, 18.52], [4.38, 6.56, 18.52], [1.88, 6.56, 19.0], [-5.89, 10.72, 19.0], [-4.5, 8.64, 19.47], [-4.4, 10.37, 19.96], [-4.6, 6.91, 19.96], [-4.31, 12.1, 20.44], [-6.1, 7.21, 20.95], [1.66, 3.1, 20.94], [-5.43, 10.02, 21.4], [-8.61, 7.27, 21.42], [2.77, 5.17, 21.9], [-7.17, 6.91, 22.41], [-6.91, 10.36, 22.38], [-7.01, 8.63, 22.85], [1.23, 3.75, 23.41], [4.45, 6.57, 23.2], [1.89, 6.59, 23.74], [-5.9, 10.66, 23.84], [-4.59, 8.62, 24.4], [-0.01, 3.49, 24.67], [5.24, 6.91, 24.82], [0.34, 5.15, 25.17], [-5.49, 7.1, 26.14], [-0.6, 3.21, 26.24], [-1.77, 2.94, 6.53], [2.01, 7.42, 6.71], [-2.17, 5.19, 7.57], [2.84, 6.93, 8.05], [-2.27, 3.44, 8.01], [-2.35, 1.73, 8.65], [-3.82, 3.76, 8.83], [-0.57, 6.61, 8.83], [-3.14, 6.53, 9.45], [-1.23, 3.81, 9.39], [0.11, 1.72, 9.89], [0.22, 3.45, 10.35], [5.37, 6.92, 10.36], [0.29, 5.18, 10.83], [3.88, 7.25, 11.3], [-3.29, 3.12, 11.3], [-0.81, 3.11, 11.8], [1.39, 7.25, 11.82], [-2.2, 5.19, 12.28], [2.89, 6.91, 12.76], [-2.3, 3.46, 12.76], [-2.4, 1.73, 13.25], [-3.78, 3.81, 13.72], [-0.62, 6.56, 13.72], [-3.12, 6.56, 14.21], [-1.28, 3.81, 14.21], [0.1, 1.73, 14.68], [0.2, 3.46, 15.16], [0.0, 0.0, 15.16], [0.3, 5.19, 15.65], [3.91, 7.26, 16.12], [-3.32, 3.11, 16.12], [-0.82, 3.11, 16.6], [1.41, 7.26, 16.6], [-2.2, 5.19, 17.08], [2.89, 6.91, 17.56], [-2.3, 3.46, 17.56], [-2.4, 1.73, 18.04], [-3.78, 3.81, 18.52], [-0.62, 6.56, 18.52], [-3.12, 6.56, 19.0], [-1.28, 3.81, 19.0], [0.1, 1.73, 19.47], [0.2, 3.46, 19.96], [0.0, 0.0, 19.96], [0.3, 5.19, 20.44], [3.89, 7.26, 20.86], [-3.29, 3.08, 20.82], [-0.83, 3.13, 21.39], [1.42, 7.26, 21.39], [-2.26, 5.21, 21.87], [2.93, 6.92, 22.33], [-2.37, 3.45, 22.3], [-2.36, 1.72, 22.79], [-3.9, 3.69, 23.14], [-0.65, 6.56, 23.43], [-3.09, 6.72, 23.83], [-1.37, 3.89, 23.7], [0.14, 1.75, 24.38], [-4.57, 3.36, 24.84], [0.54, 6.87, 24.8], [-4.4, 5.16, 25.06], [3.65, 7.19, 25.45], [-3.04, 2.83, 25.31], [-4.31, 5.98, 48.73], [-1.97, 6.94, 49.45], [-0.94, 6.24, 47.1], [-1.11, 3.62, 46.99], [-4.65, 6.24, 44.82], [-2.12, 7.07, 44.87], [-0.92, 6.25, 42.68], [-1.09, 3.63, 42.68], [2.83, 6.25, 40.5], [-2.15, 7.09, 40.5], [-0.92, 6.25, 38.33], [1.6, 7.09, 38.33], [-4.66, 6.25, 36.15], [-2.15, 7.09, 36.15], [-0.92, 6.25, 33.98], [-1.09, 3.63, 33.98], [-4.57, 6.24, 31.89], [-2.06, 7.06, 31.75], [-0.91, 6.22, 29.48], [-1.13, 3.62, 29.68], [-4.54, 6.03, 27.95], [-2.12, 6.84, 27.19], [0.49, 2.52, 48.73], [-6.77, 10.4, 49.45], [-5.74, 9.7, 47.1], [-5.91, 7.08, 46.99], [0.15, 2.78, 44.82], [2.68, 3.61, 44.87], [-5.72, 9.71, 42.68], [-5.89, 7.09, 42.68], [-1.97, 9.71, 40.5], [2.65, 3.63, 40.5], [-5.72, 9.71, 38.33], [-3.2, 10.55, 38.33], [0.13, 2.79, 36.15], [2.65, 3.63, 36.15], [-5.72, 9.71, 33.98], [-5.89, 7.09, 33.98], [0.11, 2.77, 31.84], [2.61, 3.64, 31.8], [-5.78, 9.83, 29.56], [-5.87, 7.2, 29.82], [0.61, 2.68, 27.99], [-6.65, 10.56, 27.15], [-1.62, 9.44, 48.73], [-4.66, 3.48, 49.45], [-3.63, 2.78, 47.1], [1.59, 7.08, 46.99], [-1.95, 9.7, 44.82], [-4.82, 3.61, 44.87], [-3.61, 2.79, 42.68], [1.6, 7.09, 42.68], [0.13, 2.79, 40.5], [-4.84, 3.63, 40.5], [-3.61, 2.79, 38.33], [-1.09, 3.63, 38.33], [-1.97, 9.71, 36.15], [-4.84, 3.63, 36.15], [-3.61, 2.79, 33.98], [1.6, 7.09, 33.98], [-1.89, 9.67, 31.89], [-4.77, 3.61, 31.72], [-3.67, 2.71, 29.43], [1.63, 7.03, 29.6], [-2.07, 9.34, 27.87], [0.24, 10.45, 27.38], [3.18, 5.98, 48.73], [-9.46, 6.94, 49.45], [-8.43, 6.24, 47.1], [-3.21, 10.53, 46.99], [2.85, 6.24, 44.82], [-0.02, 0.16, 44.87], [-8.41, 6.25, 42.68], [-3.2, 10.55, 42.68], [-4.66, 6.25, 40.5], [-0.04, 0.17, 40.5], [-8.41, 6.25, 38.33], [-5.89, 7.09, 38.33], [2.83, 6.25, 36.15], [-0.04, 0.17, 36.15], [-8.41, 6.25, 33.98], [-3.2, 10.55, 33.98], [2.83, 6.26, 31.82], [-0.02, 0.15, 31.77], [-8.28, 6.17, 29.65], [-3.27, 10.52, 29.82], [3.17, 6.28, 27.58], [-9.26, 7.08, 27.42]], "largest_force_eV_per_A": 0.128}, "notes_on_the_results": {"warnings": ["r²SCAN all but closes InAs's gap, so its edges are less sure.", "The joined cell has rearranged, moving an atom of F in AlF₃ by 2.4 Å, and another search could end elsewhere."]}, "run_times": ["structure search with the learned potential PET-MAD and D3 (280 atoms): 834 s on 16 vCPUs (Intel Xeon).", "r²SCAN+rVV10 potentials and edges of a bulk crystal in our DFT code, 2 runs (2 to 8 atoms): 4 to 9 s each on 16 vCPUs (AMD EPYC).", "HSE06 band edges of a bulk crystal in our DFT code, 2 runs (2 to 8 atoms): 6 to 10 s each on 16 vCPUs (AMD EPYC, Intel Xeon).", "r²SCAN+rVV10 relaxation of a slab in our DFT code, 3 runs (88 to 280 atoms): 70 to 1,896 s each on 16 vCPUs (AMD EPYC).", "r²SCAN+rVV10 single point of a slab in our DFT code (280 atoms): 331 s on 60 vCPUs (Intel Xeon).", "r²SCAN+rVV10 single point of a slab in our DFT code, 2 runs (88 to 192 atoms): 107 to 133 s each on 16 vCPUs (AMD EPYC)."]}